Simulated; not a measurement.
{"formula": "ZrTeO5", "space_group": "C2/c", "property": "lattice thermal conductivity", "of": {"temperature_K": 300}, "method": {"name": "the phonons' Boltzmann equation with three-phonon, four-phonon and isotope scattering, and wave-like tunnelling between branches, on forces from r²SCAN", "program": "The DFT code, phono3py 4.13 and FourPhonon 1.3, with our own scripts for the force constants", "known_error": "In our test of r²SCAN near 300 K on 44 crystals that are bonded in three dimensions, it lay typically 13% above single crystals' measured values and 50% above polycrystals', and one in ten was off by a factor of 2."}, "notes": ["The conductivity is a mean over directions, for the perfect lattice as it is at 0 K, whether or not that survives to this temperature.", "The force constants were fitted to the forces in 100 randomly displaced supercells, with Born charges found by perturbation theory with r²SCAN.", "The strongest bonds set the cubic forces' share, which says little of a loosely held atom.", "The carriers' medians are weighted by the heat that each mode carries, and that of the free path needn't be the product of the other two. These medians follow whichever modes still carry the heat, so more scattering can raise them.", "The carriers' speed along a direction is only its part that way, and the figures that name no direction are of the mean.", "Branches are counted from the lowest at each wavevector.", "The phonons' mesh has 630 wavevectors, and a listed mode's share of the heat is that of all its equivalent wavevectors together. The modes nearest Γ also stand for the longer waves that the mesh misses, so their shares, and those of the lowest frequencies, depend on the mesh.", "Tunnelling between branches is in the conductivity, and is left out of the shares of the heat and of the medians.", "The crystal is taken as perfectly ordered, and any mixing of its elements on one kind of site, as in a solid solution, would usually lower the conductivity, and greatly if their masses differ widely.", "An element's sites are numbered in the order in which the structure lists them.", "Wavevectors q are in the reciprocal axes of the conventional cell.", "The values leave out spin–orbit coupling.", "The remaining notes are on the crystal's structure and ground state.", "The gap in r²SCAN is typically 20 to 30% too narrow, by our tests."], "values": {"conductivity_W_per_m_K": 14, "conductivity_by_axis_W_per_m_K": {"a": 20, "b": 11, "c": 10}, "principal_conductivities_W_per_m_K": [10, 11, 22], "isotopically_pure_conductivity_W_per_m_K": 14, "conductivity_in_100_nm_grains_W_per_m_K": 9.4, "conductivity_by_axis_within_one_100_nm_grain_W_per_m_K": {"a": 13, "b": 6.7, "c": 7.1}, "frequency_below_which_heat_is_carried_in_100_nm_grains_cm-1": {"50%": 114, "90%": 255}, "percent_of_heat_by_the_lowest_three_branches_in_100_nm_grains": 57, "lattice_thermal_diffusivity_mm2_per_s": 5.9, "isochoric_heat_capacity_MJ_per_m3_K": 2.4, "heat_carriers": {"median_free_path_nm": 44, "median_speed_km_per_s": 4.8, "median_lifetime_ps": 8.1, "percent_of_heat_capacity_that_carries_half_the_heat": 1.3}, "heat_carriers_along_the_best_direction": {"median_speed_km_per_s": 5.3, "median_lifetime_ps": 7.0, "percent_of_heat_capacity_that_carries_half_the_heat": 0.78}, "heat_carriers_along_the_worst_direction": {"median_speed_km_per_s": 2.8, "median_lifetime_ps": 7.9, "percent_of_heat_capacity_that_carries_half_the_heat": 0.69}, "frequency_below_which_heat_is_carried_cm-1": {"50%": 93, "90%": 204}, "percent_of_heat_by_frequency_cm-1": {"0 to 50": 15, "50 to 100": 41, "100 to 150": 24, "150 to 200": 10, "200 to 250": 4, "250 to 300": 2, "over 300": 5}, "percent_of_heat_by_branch": {"1": 25, "2": 26, "3": 18, "4": 6, "5": 3, "6": 3, "7 to 42": 18}, "modes_that_carry_the_most_heat": [{"branch": 2, "at": "q = (0, 1/9, 1/7)", "equivalent_wavevectors": 4, "frequency_cm-1": 44, "speed_km_per_s": 7.8, "lifetime_ps": 26, "percent_of_heat": 2.5}, {"branch": 2, "at": "q = (1/5, 1/9, 0)", "equivalent_wavevectors": 4, "frequency_cm-1": 56, "speed_km_per_s": 7.3, "lifetime_ps": 26, "percent_of_heat": 2.4}, {"branch": 3, "at": "q = (0, 1/9, 0)", "equivalent_wavevectors": 2, "frequency_cm-1": 50, "speed_km_per_s": 8.3, "lifetime_ps": 36, "percent_of_heat": 2.0}, {"branch": 2, "at": "q = (0, 0, 1/7)", "equivalent_wavevectors": 2, "frequency_cm-1": 39, "speed_km_per_s": 8.7, "lifetime_ps": 26, "percent_of_heat": 2.0}, {"branch": 1, "at": "q = (0, 1/9, 1/7)", "equivalent_wavevectors": 4, "frequency_cm-1": 41, "speed_km_per_s": 4.3, "lifetime_ps": 58, "percent_of_heat": 1.7}, {"branch": 1, "at": "q = (1/5, 1/9, −1/7)", "equivalent_wavevectors": 4, "frequency_cm-1": 43, "speed_km_per_s": 4.2, "lifetime_ps": 55, "percent_of_heat": 1.7}, {"branch": 2, "at": "q = (1/5, 0, 0)", "equivalent_wavevectors": 2, "frequency_cm-1": 27, "speed_km_per_s": 2.9, "lifetime_ps": 150, "percent_of_heat": 1.4}, {"branch": 1, "at": "q = (0, 1/9, 0)", "equivalent_wavevectors": 2, "frequency_cm-1": 18, "speed_km_per_s": 3.1, "lifetime_ps": 190, "percent_of_heat": 1.4}], "heat_capacity_weighted_anharmonic_linewidth_percent_of_frequency": 1.6, "cubic_forces_at_classical_thermal_displacements_percent_of_harmonic": 13, "four_phonon_percent_of_heat_carrying_phonons_scattering": 5, "tunnelling_percent_of_conductivity": 4}, "structure": {"cell": {"a": 8.547, "b": 6.223, "c": 7.372, "beta": 115.44}, "sites": [["Zr", "4e", 0, 0.4632, 0.25], ["Te", "4a", 0, 0, 0], ["O", "4e", 0, 0.1014, 0.25], ["O", "8f", 0.012, 0.3028, 0.9667], ["O", "8f", 0.2407, 0.0226, 0.6251]], "relaxed_in": "r²SCAN", "starting_structure": "a guess, made by putting other elements into another crystal's structure, and relaxing or resizing it with learned potentials"}, "ground_state": {"method": "r²SCAN", "program": "dft", "energy_above_hull_meV_per_atom": 0, "magnetic_order": "none"}, "notes_on_the_results": {"notes": ["The direction of the lowest principal value lies along c.", "The conductivity would be 5% higher without four-phonon scattering, and unchanged in the relaxation-time approximation.", "Our own correction for the longest sound waves, which phono3py's mesh samples poorly, gives 11% of the conductivity.", "The grains' walls are taken to scatter every phonon. The conductivity in grains includes 0.63 W/(m K) of tunnelling, which was calculated again with the walls' scattering added to the modes' widths. The values by axis within one grain include tunnelling.", "Tunnelling isn't calculated again for the mean values without four-phonon scattering and with one isotope of each element, but is held at 0.62 W/(m K).", "By the fitted force constants, the lowest optical mode at Γ is 95 cm⁻¹, with 100% of its kinetic energy on O (53% on O3 and 43% on O2); and the lowest mode of the waves that double the cell, at q = (1/2, 1/2, 0), is 57 cm⁻¹, with 100% of its kinetic energy on O (54% on O3 and 25% on O1). A mode can be low because its atoms are heavy, so these shares needn't show which atom is held most loosely.", "A separate calculation of its harmonic spectrum, by frozen waves, found no imaginary mode at its own wavevectors."]}, "run_times": {"this_property": ["Drawing of randomly displaced supercells: 2 s on 4 vCPUs (AMD EPYC).", "r²SCAN single point, 46 runs: from 12 s (42 atoms, 4 k-points) to 30 s (42 atoms, 12 k-points) on 4 vCPUs (AMD EPYC), summing to 16 min.", "r²SCAN single point, 58 runs: from 9 s (56 atoms, 2×2×2 k-mesh) to 19 s (70 atoms, 12 k-points) on 16 vCPUs (AMD EPYC), summing to 12 min.", "r²SCAN DFPT permittivity and Born charges with their ground state (14 atoms, 98 k-points, further k-points of its own for the field's response): 9 s on 16 vCPUs (AMD EPYC).", "phono3py and FourPhonon, phonon Boltzmann transport with three-phonon scattering and randomly sampled four-phonon processes, after a fit of force constants to given forces (14 atoms, 630 three-phonon q-points): 6.2 min on 16 vCPUs (Intel Xeon).", "Together these used 5.9 vCPU-hours."]}}